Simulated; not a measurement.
{"formula": "AuTeO4", "space_group": "C2/m", "property": "effective masses", "method": {"name": "r²SCAN without spin–orbit coupling or phonons, as the bare bands' conductivity masses, averaged over each edge's carriers at 300 K", "program": "The DFT code and BoltzTraP2 26.3.1", "known_error": "We have no test on the edges of a gap that may lie between d levels, whose masses depend strongly on the functional."}, "notes": ["A carrier's mass is the harmonic mean over directions.", "The distance to the next band is the least at one k-point, among the states within 0.1 eV of the edge.", "Spin–orbit coupling on its heavy atoms can change the masses markedly.", "Coordinates of k are in the reciprocal axes of the conventional cell."], "caution": "Some of these results are doubtful; see the notes after them.", "structure": {"cell": {"a": 7.222, "b": 11.765, "c": 4.743, "beta": 130.03}, "sites": [["Au", "2a", 0, 0, 0], ["Au", "2b", 0, 0.5, 0], ["Te", "4f", 0.25, 0.25, 0.5], ["O", "4g", 0, 0.1772, 0], ["O", "4h", 0, 0.3129, 0.5], ["O", "8j", 0.2467, 0.1169, 0.7145]], "relaxed_in": "r²SCAN", "starting_structure": "a guess, made by putting other elements into another crystal's structure, and relaxing or resizing it with learned potentials"}, "values": {"electron_mass_mₑ": 1.4, "electron_masses_by_direction_mₑ": {"normal to the bc plane": 0.79, "along b": 1.7, "along c": 2.8}, "electron_density_of_states_mass_mₑ": 2.3, "effective_density_of_conduction_states_at_300_K_per_cm3": 8.7e+19, "conduction_bottom_at": "near k = (0.1, 0, −0.1)", "distance_to_the_next_conduction_band_eV": 0.72, "hole_mass_mₑ": 2.0, "hole_masses_by_direction_mₑ": {"along b": 1.3, "normal to the ab plane": 2.0, "along a": 5.5}, "hole_density_of_states_mass_mₑ": 3.9, "effective_density_of_valence_states_at_300_K_per_cm3": 2e+20, "valence_top_at": "near k = (0.35, 0, −0.19)", "distance_to_the_next_valence_band_eV": 0.73}, "ground_state": {"method": "r²SCAN", "program": "dft", "energy_above_hull_meV_per_atom": 61, "magnetic_order": "none"}, "notes_on_the_results": {"notes": ["HSE06 puts the conduction bottom at Γ, so the electrons' masses may differ from these.", "The gap of these bands, 0.72 eV, is well under HSE06's with spin–orbit coupling, 1.34, so their edges may be other states than the real ones, or have other shapes.", "The remaining notes are on the crystal's structure and ground state.", "The crystal's relaxation began in space group P2_1/c with 24 atoms in the primitive cell, and ended within 0.03 Å of the higher symmetry of space group C2/m.", "In our tests on compounds of Rh, Ir, Pd, Pt or Au with oxygen or a halogen, so narrow a gap in r²SCAN was typically 45 to 65% narrower than HSE06's, which may itself be too wide."]}, "run_times": {"this_property": ["r²SCAN single point with band energies, 5 runs (12 atoms, 147 k-points): from 8 s (bands at 108 k-points) to 21 s (bands at 255 k-points) on 16 vCPUs, summing to 78 s.", "r²SCAN single point with band energies (12 atoms, 147 k-points, bands at 2 k-points): 15 s on 4 vCPUs (AMD EPYC).", "BoltzTraP2, band interpolation and Boltzmann transport (12 atoms, 2 bands, 602 irreducible k-points): 8 s on 4 vCPUs (AMD EPYC).", "Together these used 22 vCPU-minutes."]}}